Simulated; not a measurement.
{"step": "CH3NCH* → CH3NC* + H*", "face": "MnP-type RhSi(011)", "method": "r²SCAN+rVV10 single points in two plane-wave PAW programs, our DFT code and VASP 6.6.1 (at 600 eV, mostly on its GW or hard potentials, with real-space projectors and from a rough start in RPBE), on a saddle and the minima on its two sides, as rev-vdW-DF2 made them from a learned potential's path. They share the slab of 96 atoms, the k-mesh and the smearing. Both values are without spin, so that they can be compared. rev-vdW-DF2 found no moment at the saddle, though r²SCAN may have a lower, magnetic state. The minima needn't be the lowest states of the reactants and products, and a star marks what is adsorbed. This tests the programs, and says nothing of the functional's own error.", "bonded": {"before": "C to 1 Rh; N to 1 Si", "top": "C to 2 Rh and 1 Si; H to 1 Rh; N to 1 Si", "after": "C to 2 Rh and 1 Si; H to 1 Rh; N to 1 Si"}, "top_above_the_minimum_before_it_eV": {"our DFT code": 1.319, "VASP": 1.315, "difference": "0.004 eV, 0.3% of their mean size"}, "top_above_the_minimum_after_it_eV": {"our DFT code": 0.2, "VASP": 0.199, "difference": "0.001 eV, 0.5% of their mean size"}, "run_times": ["r²SCAN+rVV10 single point on a slab in our DFT code, with a search for lower electronic states, 3 runs (103 atoms): 148 to 181 s each on 16 vCPUs (AMD EPYC)."]}